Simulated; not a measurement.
{"formula": "RbPdH", "space_group": "Cmcm", "property": "Bader charges", "method": {"name": "r²SCAN, with Bader's analysis of the density", "program": "our DFT code", "known_error": "In our tests on over 100 crystals, our DFT code's and VASP's mean charges of an element differed by 0.01 e in the median, and by about 0.3 e at most, in perchlorates, where our DFT code's match a calculation with all the electrons."}, "notes": ["A Bader charge is not an oxidation state: in a salt it's usually smaller, and in an alloy it also counts how the atoms share the space.", "Our own script averages the atoms' charges, and gives any maximum of the density on a bond between two like atoms of a non-metal or metalloid to those atoms."], "structure": {"cell": {"a": 5.764, "b": 9.225, "c": 5.48}, "sites": [["Rb", "4c", 0, 0.3293, 0.25], ["Pd", "4a", 0, 0, 0], ["H", "4c", 0, 0.8851, 0.25]], "relaxed_in": "r²SCAN", "starting_structure": "a guess, made by putting other elements into another crystal's structure, and relaxing or resizing it with learned potentials"}, "values": {"mean_charges_e": {"Rb": 0.76, "Pd": -0.43, "H": -0.33}, "mean_basin_volumes_Å3": {"Rb": 30.8, "Pd": 32.5, "H": 9.0}}, "ground_state": {"method": "r²SCAN", "program": "our DFT code", "energy_above_hull_meV_per_atom": 0, "magnetic_order": "none"}, "notes_on_the_results": {"notes": ["The remaining notes are on the crystal's structure and ground state.", "At its size, the gap in r²SCAN is typically 20 to 40% too narrow, by our tests, and can be under half the real one."]}, "run_times": {"this_property": ["Our DFT code, r²SCAN single point with Bader charges (6 atoms, 256 k-points): 13 s on 4 vCPUs (Intel Xeon)."]}}